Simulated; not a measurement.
{"step": "O–H → H on another O, sought towards the channel's middle, in a cell of charge +1", "site": "one of the stack's own O atoms", "place": "5.2 Å into the amorphous Al₂O₃ from interface 1, amorphous InGaZn₄O₇ under amorphous Al₂O₃", "stack": "amorphous Al₂O₃ on amorphous InGaZn₄O₇", "series": ["a proton's hop in amorphous Al₂O₃, towards the channel's middle, in a stack of amorphous Al₂O₃ on amorphous InGaZn₄O₇, by its depth at interface 1, amorphous InGaZn₄O₇ under amorphous Al₂O₃"], "model": "The clean cell has 273 atoms and is 11.0 × 11.0 Å in the plane. It repeats 14 Å of amorphous InGaZn₄O₇ and 11 Å of amorphous Al₂O₃, with no vacuum. The periodic stack has 14 Å of amorphous InGaZn₄O₇ and 11 Å of amorphous Al₂O₃, with two abrupt interfaces and no hydrogen. Both glasses were melted and quenched together, with walls to keep their cations from mixing, on the learned potential NEP89, and then annealed on the learned potential PET-MAD, while a restraint kept the layers from polarising along the normal. This one was chosen from 10 that r²SCAN relaxed, by their energies, gaps, built-in fields and odd coordinations. r²SCAN aged it by keeping whichever of 490 local disturbances lowered it, and relaxed its atoms and its period at a fixed area. The disorder of so small a cell leaves a built-in field of about 0.6 V/nm in the amorphous Al₂O₃, in r²SCAN. It is one model of many possible local structures.", "method": "Plane-wave PAW DFT, with waves that fade out about a cutoff of 510 eV and end at 561, the one k-point (¼, ¼, ¼) and 0.01 eV of Gaussian smearing. A model of springs sketched routes for this step, with its possible partners and the sides from which they meet. PET-MAD and another learned potential followed those, and proposed 2 routes. The meta-GGA r²SCAN took a single point at each one's top, and relaxed the ends of each, with all atoms free in a fixed lattice.", "no_result": "No barrier could be calculated, as no route that was tried had both two stable ends and a converged band.", "each_route_in_r²SCAN": ["Its start relaxed to the end's bonds, or most of the way.", "Its start relaxed to the end's bonds, or most of the way."], "what_one_route's_ends_relaxed_to_in_r²SCAN": {"start": [{"atom": "H274", "bonds_angstrom": {"O73": 0.981}}, {"atom": "O73", "bonds_angstrom": {"H274": 0.981, "Al183": 1.764, "Al181": 1.932}, "bond_angles_degrees": [98.6, 118.2, 128.3]}, {"atom": "O250", "bonds_angstrom": {"Al160": 1.803, "Al174": 1.901, "Al190": 1.917}, "bond_angles_degrees": [114.0, 118.6, 122.3]}], "end": [{"atom": "H274", "bonds_angstrom": {"O73": 0.981}}, {"atom": "O73", "bonds_angstrom": {"H274": 0.981, "Al183": 1.765, "Al181": 1.932}, "bond_angles_degrees": [98.6, 118.3, 128.3]}, {"atom": "O250", "bonds_angstrom": {"Al160": 1.802, "Al174": 1.901, "Al190": 1.916}, "bond_angles_degrees": [114.0, 118.6, 122.3]}]}, "run_times": ["r²SCAN relaxation (273 atoms): 41 s on 16 vCPUs (AMD EPYC).", "r²SCAN single point with a search for lower states in the DFT code (273 atoms): 156 s on 16 vCPUs (AMD EPYC).", "sketches of the reaction's routes from a model of springs: 4 s on 2 vCPUs (AMD EPYC).", "searches for saddles and their ends with a learned potential, and not DFT (274 atoms): 8 s on one shared H100.", "r²SCAN single point, 2 runs (274 atoms): 49 to 61 s each on 16 vCPUs (AMD EPYC).", "r²SCAN relaxation of a reaction's end in the DFT code, 4 runs (274 atoms): 127 to 209 s each on 16 vCPUs (AMD EPYC).", "search of the reaction's routes with the learned potential PET-MAD (274 atoms): 1,564 s on 16 vCPUs (AMD EPYC)."]}